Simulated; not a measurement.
{"material": "Pnma Ca₂Ge(100) on R-3m Ba₃V₂O₈(0001)", "family": "junctions of semiconductors and insulators", "design": {"substrate": "Ba3V2O8", "film": "Ca2Ge", "fit": 1}, "method": "One abrupt interface between two stoichiometric slabs in vacuum, at 0 K, with the film strained to the substrate. Indices are on the axes of each space group's standard setting. Each crystal was relaxed beforehand in r²SCAN+rVV10 in VASP. The learned potential PET-MAD ranked its faces and endings, and with D3 chose the arrangement, and but for magnetic metals and some other magnets set the film's thinning and inner displacements and each slab's far face, which DFT holds as they are. r²SCAN+rVV10 in our DFT code (PAW, 480 eV, dipole correction) relaxed up to 6 Å on each side of the interface, and the same atoms of each slab alone, for up to three pairs of endings. The values are those of the pair with the highest work of separation less the cost of its two cuts, which is the potential's less what the bare slabs gain in DFT. Band edges are those of the unstrained bulk crystals in HSE06, plus any spin–orbit shift from r²SCAN in VASP, lined up by the atoms' potentials in each slab's middle, and followed to the interface along any field there.", "check_against_measurements": {"summary": "The valence offsets were compared with published measurements on 103 pairs, whatever face was measured, and the conduction offsets on 40, many of them derived from measured gaps. They were 0.91 and 0.93 eV off (root mean square). Half of the valence offsets were within 0.38 eV, but 19 missed by over 1 eV, and the worst by 3.9 eV. Sorted afterwards, those with a face that is said to be made neutral by a partly filled plane, or with a warning of a field, did no better than predicting no change, and those with a gap of over 6 eV were about 1.2 eV off. The work and the dipole are unchecked. About a fifth of the library was added after this comparison: most of its magnets, ordered alloys and semimetals, every crystal of over 24 atoms, and those with Pr, Nd or a noble gas.", "properties": {"valence offset": {"bar": "missed, with a mean error in a change of 0.92 eV, against a bar of 0.35 and 1.76 for predicting no change", "least_change_taken_as_resolved": "0.95 eV"}, "conduction offset": {"bar": "missed, with a mean error in a change of 0.70 eV, against a bar of 0.35 and 1.42 for predicting no change", "least_change_taken_as_resolved": "0.95 eV"}}}, "known_limit": "Our DFT code often warns that a k-mesh, which is shifted off Γ, lacks the crystal's symmetry. For 107 bulk crystals with that warning, the HSE06 gaps were within 0.1 eV of VASP's. Its effect on the slabs is untested.", "warnings": ["Nothing tests how far the two crystals would react in time, or whether this interface could be grown. Other faces, endings or oxygen contents can give very different values."], "caution": "Some of these results are doubtful; see the notes after them.", "substrate": {"formula": "Ba3V2O8", "space_group": "R-3m", "lattice_lengths_A": [5.751, 5.751, 21.286], "face": "(0001)", "cells_in_the_ending": 1, "outer_planes_before_relaxing": "Ba, O₃ at 0.6 Å, V at 1.2 Å, BaO₂ at 2.7 Å", "on_the_relaxed_bare_face": "each element's outermost atom lies at a depth of 0.0 Å for Ba, 0.4 Å for O and 1.0 Å for V", "hse06_gap_eV": 5.34, "r2scan_rvv10_gap_without_spin_orbit_coupling_eV": 4.16, "spin_orbit_coupling_included": true, "bare_ionisation_energy_eV": 5.45, "bare_electron_affinity_eV": 0.11}, "film": {"formula": "Ca2Ge", "space_group": "Pnma", "lattice_lengths_A": [7.615, 4.823, 8.999], "face": "(100)", "cells_in_the_ending": 1, "outer_planes_before_relaxing": "Ca, Ca at 1.0 Å, Ge₂ at 1.8 Å, Ca at 2.5 Å (the cut goes through a plane of Ca₂, and leaves it partly filled, with Ca)", "on_the_relaxed_bare_face": "each element's outermost atom lies at a depth of 0.0 Å for Ca and 1.1 Å for Ge", "note": "The lattice lengths are the unstrained crystal's, and the bare levels the strained film's.", "hse06_gap_eV": 0.69, "r2scan_rvv10_gap_without_spin_orbit_coupling_eV": 0.56, "spin_orbit_coupling_included": true, "bare_ionisation_energy_eV": 2.39, "bare_electron_affinity_eV": 1.7}, "fit": "2 cells of Ca₂Ge(100) on 3 of Ba₃V₂O₈(0001), with [011] along [10-10], in 85.9 Å² and 189 atoms; the film is strained by +3.3% and −4.1% in the plane and +0.4% along its normal", "values": {"valence_offset_eV": 4.94, "conduction_offset_eV": 0.29, "work_of_separation_J_per_m2": 0.98, "shortest_distance_across_A": 2.27, "interface_dipole_eV": 1.88, "alignment": "staggered (type II), with the lower conduction edge in Ba₃V₂O₈ and the higher valence edge in Ca₂Ge"}, "standard_errors": {"valence_offset_eV": 0.2, "conduction_offset_eV": 0.2, "interface_dipole_eV": 0.2}, "definitions": {"valence_offset_eV": "The film's valence edge less the substrate's.", "conduction_offset_eV": "The film's conduction edge less the substrate's.", "work_of_separation_J_per_m2": "The energy to part the interface into two relaxed slabs, with the film still strained.", "shortest_distance_across_A": "The shortest distance between an atom of the substrate and one of the film.", "interface_dipole_eV": "How far joining raises the film's levels against the substrate's, from where a common vacuum level puts them.", "standard_errors": "Rough allowances for tied endings, a field in a slab, charge in r²SCAN's bands or a semimetal's gap on the k-mesh. They aren't statistical, and leave out the method's own error."}, "search": ["the learned potential PET-MAD, with D3's dispersion, relaxed 32 placings, and has a work of separation of 1.18 J/m² for this one", "Ba₃V₂O₈ ends, before relaxing and in one cell of its face, in Ba, O₃ at 0.6 Å, V at 1.2 Å, BaO₂ at 2.7 Å", "Ca₂Ge ends, before relaxing and in one cell of its face, in Ca, Ca at 1.0 Å, Ge₂ at 1.8 Å, Ca at 2.5 Å (the cut goes through a plane of Ca₂, and leaves it partly filled, with Ca)"], "other_endings": [], "bonding": "shortest distance across 2.27 Å (Ca–O, the film's atom first); contacts within 1.17 times their covalent radii and 0.7 Å of both atoms' shortest: Ca–O 10.5 per nm² at 2.27–2.81 Å, Ca–V 1.2 per nm² at 2.99 Å, Ge–Ba 3.5 per nm² at 3.35–3.68 Å, Ca–Ba 2.3 per nm² at 4.03–4.05 Å", "structure": {"cell_A": [[0.0, 9.961, 0.0], [-8.626, -4.98, 0.0], [0.0, 0.0, 57.6]], "symbols": "Ba O O O V O Ba O V O O O Ba Ba O O O V O Ba O V O O O Ba Ba O O O V O Ba O V O O O Ba Ba O O O V O Ba O V O O O Ba Ba O O O V O Ba O V O O O Ba Ba O O O V O Ba O V O O O Ba Ba O O O V O Ba O V O O O Ba Ba O O O V O Ba O V O O O Ba Ba O O O V O Ba O V O O O Ba Ca Ca Ge Ge Ca Ca Ca Ca Ge Ge Ca Ca Ca Ca Ge Ge Ca Ca Ca Ca Ge Ge Ca Ca Ca Ca Ge Ge Ca Ca Ca Ca Ge Ge Ca Ca Ca Ca Ge Ge Ca Ca Ca Ca Ge Ge Ca Ca Ca Ca Ge Ge Ca Ca Ca Ca Ge Ge Ca Ca Ca Ca Ge Ge Ca Ca Ca Ca Ge Ge Ca Ca", "substrate_atoms": 117, "positions_from_the_learned_potential_A": [[-2.87, 4.98, 7.27], [-1.48, 2.44, 7.73], [-4.25, 2.48, 7.74], [-2.9, 0.06, 7.72], [-2.87, 1.66, 8.32], [-5.75, -0.01, 9.74], [-5.75, 3.33, 9.81], [-2.87, 1.64, 10.03], [-0.0, 0.0, 11.45], [-4.27, 4.17, 12.02], [-7.23, 4.17, 12.02], [-5.75, 1.62, 12.02], [-2.88, 1.66, 12.59], [-5.75, 3.32, 14.22], [-4.35, 0.81, 14.8], [-1.4, 0.81, 14.8], [-2.88, 3.36, 14.8], [-0.0, 0.0, 15.38], [-5.75, 3.32, 16.82], [-2.88, 1.66, 16.95], [-2.88, 4.98, 17.08], [-5.75, 3.32, 18.53], [-7.15, 2.51, 19.11], [-4.35, 2.51, 19.11], [-5.75, 4.94, 19.11], [-5.75, 0.0, 19.69], [-2.88, 1.66, 21.32], [-4.35, 4.13, 21.89], [-7.15, 4.13, 21.89], [-5.75, 1.7, 21.89], [-5.75, 3.32, 22.46], [-2.74, 1.39, 24.02], [-5.72, -0.02, 23.95], [-5.65, 3.38, 24.18], [-2.91, 1.49, 25.69], [-4.41, 0.92, 26.28], [-1.64, 0.74, 26.62], [-2.84, 3.11, 26.25], [-5.54, 3.52, 26.75], [-5.74, -0.0, 7.27], [-4.36, 7.42, 7.73], [-7.12, -2.5, 7.74], [-5.77, 5.04, 7.72], [-5.75, 6.64, 8.32], [-0.0, 9.95, 9.74], [-8.62, -1.65, 9.81], [-5.75, 6.62, 10.03], [-2.88, 4.98, 11.45], [-7.15, -0.81, 12.02], [-1.48, 4.17, 12.02], [-0.0, 1.62, 12.02], [-5.75, -3.32, 12.59], [-0.0, 3.32, 14.22], [-7.23, -4.17, 14.8], [-4.27, 5.79, 14.8], [-5.75, -1.62, 14.8], [-2.88, 4.98, 15.38], [-8.63, -1.66, 16.82], [-5.75, -3.32, 16.95], [-5.75, -0.0, 17.08], [-0.0, 3.32, 18.53], [-1.4, 2.51, 19.11], [-7.23, -2.47, 19.11], [0.0, 4.94, 19.11], [-8.63, -4.98, 19.69], [-5.75, -3.32, 21.32], [-7.23, -0.85, 21.89], [-1.4, 4.13, 21.89], [-0.0, 1.7, 21.89], [-0.0, 3.32, 22.44], [-5.99, -2.89, 24.11], [-0.04, -0.02, 23.98], [-0.11, 3.34, 24.15], [-5.83, -3.23, 25.75], [-7.14, 5.76, 26.33], [-4.41, 5.85, 26.03], [-5.74, -1.82, 26.77], [-0.13, 3.5, 26.59], [-8.62, 4.98, 7.27], [-7.23, 2.44, 7.73], [-1.37, 7.46, 7.74], [-0.02, 5.04, 7.72], [-8.63, 1.66, 8.32], [-2.88, 4.97, 9.74], [-2.87, -1.65, 9.81], [-8.62, 1.64, 10.03], [-5.75, 0.0, 11.45], [-1.4, -0.81, 12.02], [-4.35, -0.81, 12.02], [-2.88, 6.6, 12.02], [-8.63, 1.66, 12.59], [-2.88, -1.66, 14.22], [-1.48, 5.79, 14.8], [-7.15, 0.81, 14.8], [-0.0, 8.35, 14.8], [-5.75, 0.0, 15.38], [-2.88, -1.66, 16.82], [0.0, 6.64, 16.95], [-0.0, -0.0, 17.08], [-2.88, -1.66, 18.53], [-4.27, -2.47, 19.11], [-1.48, 7.49, 19.11], [-2.88, -0.04, 19.11], [-2.88, 4.98, 19.69], [-0.0, 6.64, 21.32], [-1.48, -0.85, 21.89], [-4.27, -0.85, 21.89], [-2.88, 6.68, 21.89], [-2.87, 8.3, 22.48], [-8.43, 1.91, 23.89], [-2.87, 4.92, 23.97], [-2.88, 8.28, 24.21], [-8.55, 1.75, 25.56], [-1.33, 5.87, 25.97], [-7.24, 0.78, 26.13], [-0.01, 8.29, 26.26], [-2.76, 7.92, 26.9], [-6.51, 4.41, 50.33], [-8.3, -2.46, 49.81], [-0.9, -0.32, 49.26], [-0.96, 4.77, 48.65], [-8.11, 2.2, 48.13], [-2.13, 1.8, 47.2], [-7.03, 5.31, 46.85], [-1.01, 4.84, 45.71], [-8.22, 2.4, 45.13], [-8.23, -2.58, 45.0], [-1.0, -0.14, 44.35], [-2.72, 2.81, 43.28], [-6.45, 4.31, 43.02], [-8.16, -2.7, 41.96], [-0.94, -0.26, 41.31], [-0.94, 4.72, 41.18], [-8.16, 2.28, 40.52], [-2.13, 1.82, 39.46], [-7.03, 5.3, 39.2], [-1.01, 4.84, 38.14], [-8.22, 2.4, 37.49], [-8.23, -2.58, 37.35], [-1.0, -0.14, 36.7], [-2.72, 2.81, 35.64], [-6.45, 4.31, 35.38], [-8.16, -2.7, 34.31], [-0.94, -0.26, 33.66], [-0.95, 4.72, 33.54], [-8.13, 2.23, 32.96], [-2.08, 1.86, 31.89], [-7.27, 5.18, 31.54], [-0.98, 4.97, 30.37], [-8.14, 2.5, 29.88], [-8.31, -2.58, 29.77], [-8.55, 4.86, 28.05], [-2.59, 2.12, 28.59], [-2.2, 6.9, 50.33], [-3.98, 0.03, 49.81], [-5.21, -2.81, 49.26], [-5.27, 2.28, 48.65], [-3.8, 4.7, 48.13], [-6.44, -0.69, 47.2], [-2.72, 7.8, 46.85], [-5.32, 2.35, 45.71], [-3.91, 4.89, 45.13], [-3.91, -0.09, 45.0], [-5.32, -2.63, 44.35], [-7.03, 0.32, 43.28], [-2.13, 6.8, 43.02], [-3.85, -0.21, 41.96], [-5.25, -2.75, 41.31], [-5.25, 2.23, 41.18], [-3.85, 4.77, 40.52], [-6.45, -0.67, 39.46], [-2.72, 7.79, 39.2], [-5.32, 2.35, 38.14], [-3.91, 4.89, 37.49], [-3.91, -0.09, 37.35], [-5.32, -2.63, 36.7], [-7.03, 0.32, 35.64], [-2.13, 6.8, 35.38], [-3.85, -0.21, 34.31], [-5.25, -2.75, 33.66], [-5.22, 2.28, 33.68], [-3.84, 4.86, 32.77], [-6.48, -0.76, 31.78], [-2.38, 7.99, 31.36], [-5.38, 2.38, 30.72], [-3.86, 4.69, 29.74], [-3.97, -0.12, 29.91], [-5.42, -2.88, 29.19], [-6.04, 0.21, 27.95]], "relaxed_positions_A": [[-2.87, 4.98, 7.27], [-1.48, 2.44, 7.73], [-4.25, 2.48, 7.74], [-2.9, 0.06, 7.72], [-2.87, 1.66, 8.32], [-5.75, -0.01, 9.74], [-5.75, 3.33, 9.81], [-2.87, 1.64, 10.03], [-0.0, 0.0, 11.45], [-4.27, 4.17, 12.02], [-7.23, 4.17, 12.02], [-5.75, 1.62, 12.02], [-2.88, 1.66, 12.59], [-5.75, 3.32, 14.22], [-4.35, 0.81, 14.8], [-1.4, 0.81, 14.8], [-2.88, 3.36, 14.8], [0.0, 0.0, 15.38], [-5.75, 3.32, 16.82], [-2.88, 1.66, 16.95], [-2.88, 4.98, 17.08], [-5.75, 3.32, 18.53], [-7.15, 2.51, 19.11], [-4.35, 2.51, 19.11], [-5.75, 4.94, 19.11], [-5.75, 0.0, 19.69], [-2.88, 1.66, 21.32], [-4.35, 4.13, 21.89], [-7.15, 4.13, 21.89], [-5.75, 1.7, 21.89], [-5.75, 3.32, 22.47], [-2.76, 1.38, 23.95], [-5.7, -0.03, 24.02], [-5.64, 3.38, 24.17], [-2.91, 1.51, 25.65], [-4.4, 0.93, 26.28], [-1.63, 0.77, 26.59], [-2.86, 3.15, 26.19], [-5.5, 3.56, 26.8], [-5.74, -0.0, 7.27], [-4.36, 7.42, 7.73], [-7.12, -2.5, 7.74], [-5.77, 5.04, 7.72], [-5.75, 6.64, 8.32], [-0.0, 9.95, 9.74], [-8.62, -1.65, 9.81], [-5.75, 6.62, 10.03], [-2.88, 4.98, 11.45], [-7.15, -0.81, 12.02], [-1.48, 4.17, 12.02], [0.0, 1.62, 12.02], [-5.75, -3.32, 12.59], [0.0, 3.32, 14.22], [-7.23, -4.17, 14.8], [-4.27, 5.79, 14.8], [-5.75, -1.62, 14.8], [-2.88, 4.98, 15.38], [-8.63, -1.66, 16.82], [-5.75, -3.32, 16.95], [-5.75, 0.0, 17.08], [0.0, 3.32, 18.53], [-1.4, 2.51, 19.11], [-7.23, -2.47, 19.11], [0.0, 4.94, 19.11], [-8.63, -4.98, 19.69], [-5.75, -3.32, 21.32], [-7.23, -0.85, 21.89], [-1.4, 4.13, 21.89], [0.0, 1.7, 21.89], [-0.0, 3.32, 22.46], [-6.0, -2.9, 24.02], [-0.06, 0.0, 24.04], [-0.1, 3.32, 24.16], [-5.85, -3.22, 25.69], [-7.14, 5.77, 26.29], [-4.41, 5.88, 26.01], [-5.77, -1.79, 26.69], [-0.19, 3.57, 26.66], [-8.62, 4.98, 7.27], [-7.23, 2.44, 7.73], [-1.37, 7.46, 7.74], [-0.02, 5.04, 7.72], [-8.63, 1.66, 8.32], [-2.88, 4.97, 9.74], [-2.87, -1.65, 9.81], [-8.62, 1.64, 10.03], [-5.75, 0.0, 11.45], [-1.4, -0.81, 12.02], [-4.35, -0.81, 12.02], [-2.88, 6.6, 12.02], [-8.63, 1.66, 12.59], [-2.88, -1.66, 14.22], [-1.48, 5.79, 14.8], [-7.15, 0.81, 14.8], [0.0, 8.35, 14.8], [-5.75, 0.0, 15.38], [-2.88, -1.66, 16.82], [0.0, 6.64, 16.95], [0.0, 0.0, 17.08], [-2.88, -1.66, 18.53], [-4.27, -2.47, 19.11], [-1.48, 7.49, 19.11], [-2.88, -0.04, 19.11], [-2.88, 4.98, 19.69], [0.0, 6.64, 21.32], [-1.48, -0.85, 21.89], [-4.27, -0.85, 21.89], [-2.88, 6.68, 21.89], [-2.87, 8.3, 22.49], [-8.42, 1.93, 23.84], [-2.9, 4.92, 24.02], [-2.89, 8.29, 24.19], [-8.54, 1.77, 25.51], [-1.33, 5.89, 25.92], [-7.23, 0.81, 26.1], [-0.02, 8.31, 26.22], [-2.77, 7.88, 26.95], [-6.48, 4.38, 50.33], [-8.26, -2.49, 49.81], [-0.87, -0.35, 49.27], [-0.93, 4.74, 48.65], [-8.08, 2.18, 48.13], [-2.1, 1.77, 47.21], [-7.0, 5.28, 46.86], [-0.97, 4.81, 45.72], [-8.19, 2.37, 45.14], [-8.19, -2.61, 45.0], [-0.97, -0.17, 44.35], [-2.69, 2.78, 43.29], [-6.42, 4.28, 43.03], [-8.13, -2.73, 41.96], [-0.91, -0.29, 41.31], [-0.91, 4.69, 41.19], [-8.13, 2.25, 40.53], [-2.1, 1.79, 39.47], [-7.0, 5.27, 39.21], [-0.97, 4.81, 38.14], [-8.19, 2.37, 37.49], [-8.19, -2.61, 37.36], [-0.97, -0.17, 36.71], [-2.69, 2.78, 35.64], [-6.42, 4.28, 35.38], [-8.13, -2.73, 34.32], [-0.91, -0.29, 33.66], [-0.91, 4.68, 33.51], [-8.09, 2.2, 32.98], [-2.07, 1.84, 31.9], [-7.28, 5.15, 31.52], [-0.93, 4.94, 30.38], [-8.13, 2.47, 29.84], [-8.28, -2.62, 29.74], [-8.56, 4.86, 28.01], [-2.58, 2.06, 28.57], [-2.17, 6.87, 50.33], [-3.95, 0.0, 49.81], [-5.18, -2.84, 49.27], [-5.24, 2.25, 48.65], [-3.76, 4.67, 48.13], [-6.41, -0.72, 47.21], [-2.68, 7.77, 46.86], [-5.29, 2.32, 45.72], [-3.88, 4.86, 45.14], [-3.88, -0.12, 45.0], [-5.29, -2.66, 44.35], [-7.0, 0.29, 43.29], [-2.1, 6.77, 43.03], [-3.81, -0.24, 41.96], [-5.22, -2.78, 41.31], [-5.22, 2.2, 41.19], [-3.81, 4.74, 40.53], [-6.42, -0.7, 39.47], [-2.69, 7.76, 39.21], [-5.29, 2.32, 38.14], [-3.88, 4.86, 37.49], [-3.88, -0.12, 37.36], [-5.29, -2.66, 36.71], [-7.0, 0.29, 35.64], [-2.1, 6.77, 35.38], [-3.81, -0.24, 34.32], [-5.22, -2.78, 33.66], [-5.18, 2.24, 33.63], [-3.81, 4.85, 32.76], [-6.44, -0.78, 31.8], [-2.32, 8.0, 31.34], [-5.36, 2.36, 30.67], [-3.79, 4.64, 29.71], [-3.96, -0.16, 29.86], [-5.4, -2.92, 29.24], [-6.04, 0.19, 27.93]], "largest_force_eV_per_A": 0.038}, "notes_on_the_results": {"warnings": ["Ca₂Ge's bare levels, and so the dipole, are those of its partly filled plane, and may be far from a real surface's. So may the line-up, where the crystals hardly bond.", "In r²SCAN's narrower gaps the two crystals' bands overlap, so charge that passes between them may make the offsets too small.", "The joined cell has rearranged, moving an atom of Ca in Ca₂Ge by 1.5 Å, and another search could end elsewhere."]}, "run_times": ["structure search with the learned potential PET-MAD and D3 (189 atoms): 342 s on 16 vCPUs (Intel Xeon).", "r²SCAN+rVV10 potentials and edges of a bulk crystal in our DFT code, 2 runs (12 to 13 atoms): 6 s each on 16 vCPUs (AMD EPYC).", "HSE06 band edges of a bulk crystal in our DFT code, 2 runs (12 to 13 atoms): 10 to 21 s each on 16 vCPUs (AMD EPYC).", "r²SCAN+rVV10 relaxation of a slab in our DFT code, 3 runs (72 to 189 atoms): 154 to 1,662 s each on 16 vCPUs (Intel Xeon).", "r²SCAN+rVV10 single point of a slab in our DFT code (189 atoms): 350 s on 60 vCPUs (Intel Xeon).", "r²SCAN+rVV10 single point of a slab in our DFT code, 2 runs (72 to 117 atoms): 165 to 359 s each on 16 vCPUs (Intel Xeon)."]}